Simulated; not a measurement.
{"series": "Wet etching by HF₂⁻, with 3 further water molecules: Ge–H, with OH or SiH₃ on the centre", "what_changes": "the number of SiH₃ groups on the centre", "about": "These values are gathered from the members' own records, and the series may have further members that aren't given here. A pair of members is compared in the methods that have both. The methods disagree on it if two put it in opposite orders, each by more than any stated margin, and it's otherwise too close to tell if one is within that margin. Signs are counted likewise. A percentage is null where the mean size is within the margin. Agreement between methods doesn't show that they're right.", "quantities": [{"quantity": "the free-energy barrier at 25 °C, in kJ/mol, as the largest rise from the separate reactants, their complex or an intermediate", "methods_and_checks": ["Each cluster is a free molecule, whose name gives the bond that breaks after a dash, or as atoms 1 and 2 of its SMILES, and one step's rate isn't a film's etch rate. The functionals' values are def2-TZVPD single points by PySCF 2.15.1, in SMD water unless another continuum is named, on B3LYP-D4's structures, which a learned potential proposed, and with B3LYP-D4's vibrations. Any CCSD(T) is Psi4 1.11's DLPNO, with MP2's correction to the basis limit and ωB97M-V's solvation. The separate reactants are the cluster alone, and the etchant with its waters, each at 1 mol/L but for water, which is pure. Every method's barrier is along the path whose top is the lowest found by ωB97M-V, though it may start from a minimum beside that path, and every method's highest free energy is on that same path, which needn't be the lowest by the other methods. These calculations missed their check against measurements. ωB97M-V's barriers are 13 kJ/mol (17%) off on average for molecules in water, and order 49 of 53 clearly different pairs rightly, but its differences are about as far off as the measured ones are large. Against films' etch rates it's 27 kJ/mol (30%) off for Si, Ge and their compounds, and 44 (54%) too low for metals' oxides. It orders only 24 of 35 clear pairs of films rightly, and wrongly makes nitride faster than silica in dilute HF, and Ge slower than Si in H₂O₂."], "members": [{"member": "Ge(OH)₃–H", "note": "Associative.", "ωB97M-V": 122.2, "PBE0-D3(BJ)": 115.7, "r²SCAN-D4": 94.1, "LC-ωPBE-D3(BJ)": 131.4, "CCSD(T)": 140.8, "ωB97M-V in C-PCM": 111.1}, {"member": "Ge(SiH₃)(OH)₂–H", "note": "Associative.", "ωB97M-V": 117.6, "PBE0-D3(BJ)": 111.4, "r²SCAN-D4": 92.6, "LC-ωPBE-D3(BJ)": 127.8, "ωB97M-V in C-PCM": 109.1}, {"member": "Ge(SiH₃)₂(OH)–H", "note": "Direct.", "ωB97M-V": 119.1, "PBE0-D3(BJ)": 114.6, "r²SCAN-D4": 100.5, "LC-ωPBE-D3(BJ)": 129.1, "ωB97M-V in C-PCM": 114.9}, {"member": "Ge(SiH₃)₃–H", "note": "Direct.", "ωB97M-V": 148.7, "PBE0-D3(BJ)": 148.3, "r²SCAN-D4": 133.4, "LC-ωPBE-D3(BJ)": 157.7, "ωB97M-V in C-PCM": 149.1}], "agreement": {"margin": 4.0, "all methods": {"on_each_member's_sign": {"agree": 4, "disagree": 0}, "on_each_pair's_order": {"agree": 3, "disagree": 0, "too_close_to_tell": 3}}, "PBE0-D3(BJ) against ωB97M-V": {"on_each_member's_sign": {"agree": 4, "disagree": 0}, "on_each_pair's_order": {"agree": 4, "disagree": 0, "too_close_to_tell": 2}, "mean_difference": -4.4, "mean_absolute_difference_as_percent_of_the_mean_size": 3.5, "mean_absolute_difference_in_changes_between_members_as_percent_of_their_mean_size": 20.7}, "r²SCAN-D4 against ωB97M-V": {"on_each_member's_sign": {"agree": 4, "disagree": 0}, "on_each_pair's_order": {"agree": 3, "disagree": 0, "too_close_to_tell": 3}, "mean_difference": -21.7, "mean_absolute_difference_as_percent_of_the_mean_size": 17.1, "mean_absolute_difference_in_changes_between_members_as_percent_of_their_mean_size": 46.5}, "LC-ωPBE-D3(BJ) against ωB97M-V": {"on_each_member's_sign": {"agree": 4, "disagree": 0}, "on_each_pair's_order": {"agree": 3, "disagree": 0, "too_close_to_tell": 3}, "mean_difference": 9.6, "mean_absolute_difference_as_percent_of_the_mean_size": 7.6, "mean_absolute_difference_in_changes_between_members_as_percent_of_their_mean_size": 4.6}, "ωB97M-V in C-PCM against ωB97M-V": {"on_each_member's_sign": {"agree": 4, "disagree": 0}, "on_each_pair's_order": {"agree": 3, "disagree": 0, "too_close_to_tell": 3}, "mean_difference": -5.85, "mean_absolute_difference_as_percent_of_the_mean_size": 4.8, "mean_absolute_difference_in_changes_between_members_as_percent_of_their_mean_size": 40.2}}}, {"quantity": "the path's highest free energy above the separate reactants at 25 °C, in kJ/mol", "methods_and_checks": ["Each cluster is a free molecule, whose name gives the bond that breaks after a dash, or as atoms 1 and 2 of its SMILES, and one step's rate isn't a film's etch rate. The functionals' values are def2-TZVPD single points by PySCF 2.15.1, in SMD water unless another continuum is named, on B3LYP-D4's structures, which a learned potential proposed, and with B3LYP-D4's vibrations. Any CCSD(T) is Psi4 1.11's DLPNO, with MP2's correction to the basis limit and ωB97M-V's solvation. The separate reactants are the cluster alone, and the etchant with its waters, each at 1 mol/L but for water, which is pure. Every method's barrier is along the path whose top is the lowest found by ωB97M-V, though it may start from a minimum beside that path, and every method's highest free energy is on that same path, which needn't be the lowest by the other methods. These calculations missed their check against measurements. ωB97M-V's barriers are 13 kJ/mol (17%) off on average for molecules in water, and order 49 of 53 clearly different pairs rightly, but its differences are about as far off as the measured ones are large. Against films' etch rates it's 27 kJ/mol (30%) off for Si, Ge and their compounds, and 44 (54%) too low for metals' oxides. It orders only 24 of 35 clear pairs of films rightly, and wrongly makes nitride faster than silica in dilute HF, and Ge slower than Si in H₂O₂."], "members": [{"member": "Ge(OH)₃–H", "ωB97M-V": 122.2, "PBE0-D3(BJ)": 115.7, "r²SCAN-D4": 94.1, "LC-ωPBE-D3(BJ)": 131.4, "CCSD(T)": 140.8, "ωB97M-V in C-PCM": 111.1}, {"member": "Ge(SiH₃)(OH)₂–H", "ωB97M-V": 117.6, "PBE0-D3(BJ)": 111.4, "r²SCAN-D4": 92.6, "LC-ωPBE-D3(BJ)": 127.8, "ωB97M-V in C-PCM": 109.1}, {"member": "Ge(SiH₃)₂(OH)–H", "ωB97M-V": 119.1, "PBE0-D3(BJ)": 114.6, "r²SCAN-D4": 100.5, "LC-ωPBE-D3(BJ)": 129.1, "ωB97M-V in C-PCM": 114.9}, {"member": "Ge(SiH₃)₃–H", "ωB97M-V": 148.7, "PBE0-D3(BJ)": 148.3, "r²SCAN-D4": 133.4, "LC-ωPBE-D3(BJ)": 157.7, "ωB97M-V in C-PCM": 149.1}], "agreement": {"margin": 4.0, "all methods": {"on_each_member's_sign": {"agree": 4, "disagree": 0}, "on_each_pair's_order": {"agree": 3, "disagree": 0, "too_close_to_tell": 3}}, "PBE0-D3(BJ) against ωB97M-V": {"on_each_member's_sign": {"agree": 4, "disagree": 0}, "on_each_pair's_order": {"agree": 4, "disagree": 0, "too_close_to_tell": 2}, "mean_difference": -4.4, "mean_absolute_difference_as_percent_of_the_mean_size": 3.5, "mean_absolute_difference_in_changes_between_members_as_percent_of_their_mean_size": 20.7}, "r²SCAN-D4 against ωB97M-V": {"on_each_member's_sign": {"agree": 4, "disagree": 0}, "on_each_pair's_order": {"agree": 3, "disagree": 0, "too_close_to_tell": 3}, "mean_difference": -21.7, "mean_absolute_difference_as_percent_of_the_mean_size": 17.1, "mean_absolute_difference_in_changes_between_members_as_percent_of_their_mean_size": 46.5}, "LC-ωPBE-D3(BJ) against ωB97M-V": {"on_each_member's_sign": {"agree": 4, "disagree": 0}, "on_each_pair's_order": {"agree": 3, "disagree": 0, "too_close_to_tell": 3}, "mean_difference": 9.6, "mean_absolute_difference_as_percent_of_the_mean_size": 7.6, "mean_absolute_difference_in_changes_between_members_as_percent_of_their_mean_size": 4.6}, "ωB97M-V in C-PCM against ωB97M-V": {"on_each_member's_sign": {"agree": 4, "disagree": 0}, "on_each_pair's_order": {"agree": 3, "disagree": 0, "too_close_to_tell": 3}, "mean_difference": -5.85, "mean_absolute_difference_as_percent_of_the_mean_size": 4.8, "mean_absolute_difference_in_changes_between_members_as_percent_of_their_mean_size": 40.2}}}]}